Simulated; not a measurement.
{"title": "Diffusion of W through V₂N, as an interstitial", "series": ["Guests in V₂N, between the sites", "W in conducting nitrides, between the sites"], "method": "Plane-wave PAW DFT in our DFT code, in a neutral periodic cell of the ideal crystal, of fixed size, at 0 K, with no zero-point energy or spin–orbit coupling. The learned potential PET-MAD-S 1.6 proposed starting structures, and gives none of the values. r²SCAN relaxed them with quicker settings: a 2×2×2 k-mesh, a smearing of 0.2 eV, coarser grids, larger cores for a host's late metals, and plane waves that fade out around 390 eV. r²SCAN's energies are single points at those structures, on a 6×6×6 mesh (interpolated from a coarser one) with that cutoff at 510 eV and a search for lower electronic and magnetic states, and are extrapolated from a smearing of 0.1 eV to none. PBEsol, RPBE and optB86b-vdW gave single points on the coarse mesh, with spin only where r²SCAN has moments and with those structures stretched to each one's own lattice, and take r²SCAN's correction for the mesh. HSE06 did likewise at r²SCAN's lattice, for r²SCAN's lowest form and highest saddle alone, though a hybrid on so coarse a mesh is unreliable in a conductor.", "search": "The potential found 58 forms and tried 207 paths between them. r²SCAN then made 47 relaxations, screened the saddles that could matter by single points, and made 32 climbing-image elastic bands, from bent starts. No saddle's vibrations were calculated. The search lets the guest push out a host atom that stays near, but adds no other defect to the ideal crystal. This is diffusion through the perfect lattice, while in a real film grain boundaries are often much faster.", "definitions": "The migration barrier is the highest saddle of the lowest path found on which the guest can travel without end, over the defect's lowest form. The highest saddle over the guest's own element is the solution energy plus the barrier. The guest comes from body-centred cubic W. A relaxation volume is by how much the defect would swell the crystal at a fixed shape (which the bulk modulus also assumes), and directions are on the conventional cell's three axes.", "known_errors": "Interstitials' barriers in compounds haven't been checked against measurements. In tests, a final mesh 1.6 times as dense moved 9 barriers by 0.01 eV on average (0.4% of their size, and 0.03 eV at most), and 21 vacancies' formation energies by 0.03 eV on average (1.4% of their size, and 0.13 eV at most). Cells of twice the size moved 14 barriers by 0.09 eV on average (3.0% of their size, and 0.39 eV at most), and 12 vacancies' formation energies by 0.07 eV on average (2.3% of their size, and 0.29 eV at most). VASP in our DFT code's place moved 7 barriers by 0.01 eV on average (0.3% of their size, and 0.02 eV at most), and 4 vacancies' formation energies by 0.01 eV on average (0.3% of their size, and 0.02 eV at most). The search can miss a lower path or form. Of 53 routes that a test searched again, twice as hard and with other potentials, 4 ended with a saddle or a resting form over 0.1 eV lower, and 2 with one that much higher, by up to 23% of the barrier. ", "doubts": ["Some of these results are doubtful; see the notes after them."], "host": {"name": "V₂N", "structure": "ε-Fe₂N type, a hexagonal metal with half its octahedral holes filled", "space_group": "P-31m (162)", "r²SCAN lattice constants, Å": [4.876, 4.876, 4.515], "r²SCAN bulk modulus, GPa": 287, "supercell": "108 sites, at least 10.75 Å from their images", "formation energy, eV per atom": {"r²SCAN": -1.1, "PBEsol": -1.12, "RPBE": -0.85, "optB86b-vdW": -1.1}, "r²SCAN mean Bader charges, e": {"V": 0.89, "N": -1.79}, "r²SCAN chemical potentials, in eV from the pure elements'": {"V-rich": {"V": 0.0, "N": -3.29}, "N-rich": {"V": -1.64, "N": 0.0}}}, "values": {"migration barrier, eV": {"r²SCAN": 1.99, "PBEsol": 1.95, "RPBE": 1.81, "optB86b-vdW": 1.87, "HSE06": 2.23}, "solution energy, eV": {"r²SCAN": 6.47, "PBEsol": 6.38, "RPBE": 6.27, "optB86b-vdW": 6.12}, "highest saddle over the guest's own element, eV": {"r²SCAN": 8.46, "PBEsol": 8.33, "RPBE": 8.08, "optB86b-vdW": 8.0}, "directions": "That barrier is for travel within the (0 0 1) plane or any equivalent. No way in all three dimensions was established.", "with the guest never resting on a host atom's site": {"lowest such form over the lowest of all, eV": {"r²SCAN": 0.67, "PBEsol": 0.68, "RPBE": 0.53, "optB86b-vdW": 0.65}, "migration barrier from that form, eV": {"r²SCAN": 2.4, "PBEsol": 2.37, "RPBE": 2.21, "optB86b-vdW": 2.26}}, "agreement": "r²SCAN, PBEsol, RPBE and optB86b-vdW put the migration barrier from 1.81 to 1.99 eV, a spread of 9% of r²SCAN's value."}, "rates": {"about": "Each is log₁₀ of a rate in s⁻¹, as ν exp(−E/kT) with that functional's energy. ν is 3 THz, the frequency in a sine-shaped well of the limiting hop's r²SCAN height, length and mass. That leaves out the entropy and the number of equivalent hops, which can add two or more decades, and an error of 0.1 eV is 0.75 decades at 400 °C.", "one interstitial's passages over the highest saddle": {"100 °C": {"r²SCAN": -14.4, "PBEsol": -13.9, "RPBE": -12.0, "optB86b-vdW": -12.8}, "400 °C": {"r²SCAN": -2.4, "PBEsol": -2.1, "RPBE": -1.1, "optB86b-vdW": -1.5}, "800 °C": {"r²SCAN": 3.1, "PBEsol": 3.3, "RPBE": 4.0, "optB86b-vdW": 3.7}}}, "the lowest form, in r²SCAN": {"form": "The guest is on a site of V, 0.02 Å from its centre. Empty or shared sites: N (2.0 Å from the guest), V (2.8 Å from the guest), V (2.8 Å from the guest). An atom of V (2.6 Å from the guest) lies off the sites, 2.07 Å from an atom of V. An atom of V (3.0 Å from the guest) lies off the sites, 1.9 Å from an atom of N. An atom of V (3.0 Å from the guest) lies off the sites, 1.9 Å from an atom of N. An atom of N (3.6 Å from the guest) lies off the sites, 1.94 Å from an atom of V.", "guest's nearest atoms' distances, Å": {"N": [2.04, 2.04], "V": [2.6]}, "guest's Bader charge, e": -0.1, "guest's Bader volume, Å³": 17.8, "guest's moment, μB": 0.0, "relaxation volume, Å³": 17.3, "atoms around the guest (x y z from it, Å)": "N 0.83 -1.46 -1.16; N -1.69 -0.01 1.15; V 1.27 2.27 -0.07; V 1.61 0.01 2.14; V -0.79 1.42 -2.19; V -0.84 -1.43 -2.24; V -0.86 1.41 2.25; V 1.62 -0.01 -2.28; V -0.86 -1.44 2.29; V -2.46 -1.44 0.00; V -0.03 -2.86 -0.02; V -2.56 1.34 -0.07; V 2.47 -1.55 -0.03; V 2.89 0.92 -0.29; V -0.64 2.96 0.30; N -1.63 -2.83 1.14"}, "the highest saddle, in r²SCAN": {"on a hop in which": "the guest moves 0.94 Å", "guest's nearest atoms' distances, Å": {"N": [2.18, 2.18], "V": [2.33, 2.33, 2.34, 2.34, 2.39, 2.39]}, "guest's Bader charge, e": -0.37, "guest's Bader volume, Å³": 17.1, "guest's moment, μB": 0.0, "relaxation volume, Å³": 18.9, "atoms around the guest (x y z from it, Å)": "N -0.14 -0.08 -2.18; N -0.14 -0.09 2.18; V -0.99 1.65 1.32; V 0.93 -1.68 -1.32; V 1.81 -0.34 1.44; V 0.61 1.74 -1.44; V -1.22 -1.61 1.28; V -2.00 -0.26 -1.28; N 2.39 -1.59 0.01; N -0.18 2.87 -0.01; N -2.70 -1.56 0.00; V 3.07 -0.03 -1.06; V 1.51 2.67 1.06; V -1.87 2.72 -1.07; V 1.42 -2.98 1.07"}, "path": {"about": "Energies here are r²SCAN's with the quicker settings, over form A, which is the lowest with the final ones. These hops can be repeated without end, and each round advances the guest by 2.44 Å along [1 1 0] on average.", "forms": {"A": {"energy, eV": 0.0, "form": "The guest is on a site of V, 0.02 Å from its centre. Empty or shared sites: N (2.0 Å from the guest), V (2.8 Å from the guest), V (2.8 Å from the guest). An atom of V (2.6 Å from the guest) lies off the sites, 2.07 Å from an atom of V. An atom of V (3.0 Å from the guest) lies off the sites, 1.9 Å from an atom of N. An atom of V (3.0 Å from the guest) lies off the sites, 1.9 Å from an atom of N. An atom of N (3.6 Å from the guest) lies off the sites, 1.94 Å from an atom of V."}, "B": {"energy, eV": 0.42, "form": "The guest is on a site of V, 0.13 Å from its centre. Empty or shared site: N (1.9 Å from the guest). An atom of V (3.3 Å from the guest) lies off the sites, 2.12 Å from an atom of N. An atom of N (3.5 Å from the guest) lies off the sites, 1.94 Å from an atom of V."}, "C": {"energy, eV": 0.38, "form": "The guest is on a site of V, 0.05 Å from its centre. Empty or shared sites: N (1.9 Å from the guest), V (2.7 Å from the guest). An atom of V (2.8 Å from the guest) lies off the sites, 2.06 Å from an atom of V. An atom of V (3.1 Å from the guest) lies off the sites, 1.96 Å from an atom of N. An atom of N (3.6 Å from the guest) lies off the sites, 1.91 Å from an atom of V."}, "D": {"energy, eV": 0.36, "form": "The guest is on a site of V, 0.04 Å from its centre. An atom of V (3.2 Å from the guest) lies off the sites, 2.16 Å from an atom of N."}, "E": {"energy, eV": 0.61, "form": "The guest is on a site of V, 0.2 Å from its centre. Empty or shared site: V (2.9 Å from the guest). An atom of V (2.4 Å from the guest) lies off the sites, 2.08 Å from an atom of V. An atom of V (3.6 Å from the guest) lies off the sites, 1.89 Å from an atom of N."}, "F": {"energy, eV": 0.34, "form": "The guest is on a site of V, 0.06 Å from its centre. Empty or shared site: V (3.9 Å from the guest). An atom of V (2.6 Å from the guest) lies off the sites, 2.08 Å from an atom of V. An atom of V (4.6 Å from the guest) lies off the sites, 1.89 Å from an atom of N."}, "G": {"energy, eV": 0.24, "form": "The guest is on a site of V, 0.08 Å from its centre. Empty or shared site: V (2.7 Å from the guest). An atom of V (2.8 Å from the guest) lies off the sites, 1.94 Å from an atom of V. An atom of V (3.0 Å from the guest) lies off the sites, 1.94 Å from an atom of V."}, "H": {"energy, eV": 0.27, "form": "The guest is on a site of V, 0.11 Å from its centre. An atom of V (2.9 Å from the guest) lies off the sites, 2.18 Å from an atom of V."}, "I": {"energy, eV": 0.39, "form": "The guest is on a site of V, 0.03 Å from its centre. An atom of V (2.6 Å from the guest) lies off the sites, 2.16 Å from an atom of N."}, "J": {"energy, eV": 0.52, "form": "The guest is on a site of V, 0.11 Å from its centre. An atom of V (2.5 Å from the guest) lies off the sites, 2.14 Å from an atom of N."}, "K": {"energy, eV": 0.46, "form": "The guest is on a site of V, 0.13 Å from its centre. Empty or shared site: V (3.0 Å from the guest). An atom of V (2.5 Å from the guest) lies off the sites, 1.92 Å from an atom of V. An atom of V (3.7 Å from the guest) lies off the sites, 1.92 Å from an atom of V."}, "L": {"energy, eV": 1.66, "form": "The guest lies off the sites, 1.62 Å from the nearest. Empty or shared sites: V (1.6 Å from the guest), V (1.6 Å from the guest). An atom of V (2.3 Å from the guest) lies off the sites, 1.9 Å from an atom of N. An atom of V (2.3 Å from the guest) lies off the sites, 1.9 Å from an atom of N."}}, "hops": [{"from": "A", "to": "B", "in which": "an atom of V moves 0.94 Å and an atom of V moves 0.89 Å", "top, eV": 0.55}, {"from": "B", "to": "C", "in which": "an atom of V moves 1.05 Å", "top, eV": 0.86}, {"from": "C", "to": "D", "in which": "an atom of N moves 1.99 Å", "top, eV": 1.83}, {"from": "D", "to": "E", "in which": "an atom of V moves 1.42 Å", "top, eV": 1.15}, {"from": "E", "to": "F", "in which": "an atom of V moves 1.17 Å", "top, eV": 0.87}, {"from": "F", "to": "G", "in which": "an atom of V moves 1.29 Å", "top, eV": 0.83}, {"from": "G", "to": "H", "in which": "an atom of V moves 1.39 Å", "top, eV": 1.06}, {"from": "H", "to": "I", "in which": "an atom of V moves 1.31 Å and an atom of V moves 1.25 Å", "top, eV": 0.75}, {"from": "I", "to": "J", "in which": "an atom of V moves 0.69 Å", "top, eV": 0.73}, {"from": "J", "to": "K", "in which": "an atom of V moves 1.02 Å", "top, eV": 1.0}, {"from": "K", "to": "L", "in which": "an atom of V moves 1.65 Å and the guest moves 1.51 Å", "top, eV": 1.91}, {"from": "L", "to": "L", "in which": "the guest moves 0.94 Å", "top, eV": 1.97}, {"from": "L", "to": "K", "in which": "an atom of V moves 1.65 Å and the guest moves 1.51 Å", "top, eV": 1.91}, {"from": "K", "to": "J", "in which": "an atom of V moves 1.02 Å", "top, eV": 1.0}, {"from": "J", "to": "I", "in which": "an atom of V moves 0.69 Å", "top, eV": 0.73}, {"from": "I", "to": "H", "in which": "an atom of V moves 1.31 Å and an atom of V moves 1.25 Å", "top, eV": 0.75}, {"from": "H", "to": "G", "in which": "an atom of V moves 1.39 Å", "top, eV": 1.06}, {"from": "G", "to": "F", "in which": "an atom of V moves 1.29 Å", "top, eV": 0.83}, {"from": "F", "to": "E", "in which": "an atom of V moves 1.17 Å", "top, eV": 0.87}, {"from": "E", "to": "D", "in which": "an atom of V moves 1.42 Å", "top, eV": 1.15}, {"from": "D", "to": "C", "in which": "an atom of N moves 1.99 Å", "top, eV": 1.83}, {"from": "C", "to": "B", "in which": "an atom of V moves 1.05 Å", "top, eV": 0.86}, {"from": "B", "to": "A", "in which": "an atom of V moves 0.94 Å and an atom of V moves 0.89 Å", "top, eV": 0.55}]}, "notes_on_the_results": {"doubts": ["The search stopped with hops still untried that might give a lower path."]}, "run_times": ["r²SCAN relaxation of the perfect supercell, in our DFT code (108 atoms): 55 s on 16 vCPUs (AMD EPYC).", "r²SCAN single points at the full cutoff, on the fine mesh with a search for lower electronic states, and on the coarse mesh, in our DFT code, 7 runs (108 to 109 atoms): 657 to 2,519 s each on 16 vCPUs (AMD EPYC, Intel Xeon).", "single points in PBEsol, RPBE, optB86b-vdW, in our DFT code, 2 runs (108 to 109 atoms): 103 to 896 s each on 8 vCPUs (AMD EPYC).", "relaxations of a reference crystal or molecule in each functional, in our DFT code, 8 runs (1 to 9 atoms): 8 to 49 s each on 8 vCPUs (AMD EPYC).", "a search for forms and paths with the learned potential PET-MAD-S 1.6, which only proposes structures (109 atoms): 2,441 s on 8 vCPUs (Intel Xeon).", "a stretch of the search for the lowest path, which is many r²SCAN relaxations and elastic bands, in our DFT code, 8 runs (109 atoms): 2,596 to 3,427 s each on 16 vCPUs (AMD EPYC, AMD EPYC 9755, Intel Xeon).", "single points in HSE06, in our DFT code (109 atoms): 54 s on one H100."]}